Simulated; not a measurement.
{"step": "CH3CH(CH3)NCH2* → CH3CH(CH3)NCH* + H*", "face": "CoSi₂(111)", "method": "r²SCAN+rVV10 single points in two plane-wave PAW programs, our DFT code and VASP 6.6.1 (at 600 eV, mostly on its GW or hard potentials, with real-space projectors and from a rough start in RPBE), on a saddle and the minima on its two sides, as rev-vdW-DF2 made them from a learned potential's path. They share the slab of 108 atoms, the k-mesh and the smearing. Both values are without spin, so that they can be compared. rev-vdW-DF2 found no moment at the saddle, though r²SCAN may have a lower, magnetic state. The minima needn't be the lowest states of the reactants and products, and a star marks what is adsorbed. This tests the programs, and says nothing of the functional's own error.", "bonded": {"before": "C to 1 Co; N to 1 Si", "top": "C to 1 Co and 1 Si; H to 1 Si; N to 1 Si", "after": "C to 1 Co and 1 Si; H to 1 Si; N to 1 Si"}, "top_above_the_minimum_before_it_eV": {"our DFT code": 0.237, "VASP": 0.234, "difference": "0.003 eV, 1.3% of their mean size"}, "top_above_the_minimum_after_it_eV": {"our DFT code": 0.658, "VASP": 0.662, "difference": "0.004 eV, 0.6% of their mean size"}, "run_times": ["r²SCAN+rVV10 single point on a slab in our DFT code, with a search for lower electronic states, 3 runs (122 atoms): 133 to 427 s each on 16 vCPUs (AMD EPYC)."]}